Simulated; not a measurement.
{"material": "I4/mmm Cs₂HgO₂(001) on P4/mbm RbAlF₄(001)", "family": "junctions of semiconductors and insulators", "design": {"substrate": "RbAlF4", "film": "Cs2HgO2", "fit": 1}, "method": "One abrupt interface between two stoichiometric slabs in vacuum, at 0 K, with the film strained to the substrate. Indices are on the axes of each space group's standard setting. Each crystal was relaxed beforehand in r²SCAN+rVV10 in VASP. The learned potential PET-MAD ranked its faces and endings, and with D3 chose the arrangement, and but for magnetic metals and some other magnets set the film's thinning and inner displacements and each slab's far face, which DFT holds as they are. r²SCAN+rVV10 in our DFT code (PAW, 480 eV, dipole correction) relaxed up to 6 Å on each side of the interface, and the same atoms of each slab alone, for up to three pairs of endings. The values are those of the pair with the highest work of separation less the cost of its two cuts, which is the potential's less what the bare slabs gain in DFT. Band edges are those of the unstrained bulk crystals in HSE06, plus any spin–orbit shift from r²SCAN in VASP, lined up by the atoms' potentials in each slab's middle, and followed to the interface along any field there.", "check_against_measurements": {"summary": "The valence offsets were compared with published measurements on 103 pairs, whatever face was measured, and the conduction offsets on 40, many of them derived from measured gaps. They were 0.91 and 0.93 eV off (root mean square). Half of the valence offsets were within 0.38 eV, but 19 missed by over 1 eV, and the worst by 3.9 eV. Sorted afterwards, those with a face that is said to be made neutral by a partly filled plane, or with a warning of a field, did no better than predicting no change, and those with a gap of over 6 eV were about 1.2 eV off. The work and the dipole are unchecked. About a fifth of the library was added after this comparison: most of its magnets, ordered alloys and semimetals, every crystal of over 24 atoms, and those with Pr, Nd or a noble gas.", "properties": {"valence offset": {"bar": "missed, with a mean error in a change of 0.92 eV, against a bar of 0.35 and 1.76 for predicting no change", "least_change_taken_as_resolved": "0.95 eV"}, "conduction offset": {"bar": "missed, with a mean error in a change of 0.70 eV, against a bar of 0.35 and 1.42 for predicting no change", "least_change_taken_as_resolved": "0.95 eV"}}}, "known_limit": "Our DFT code often warns that a k-mesh, which is shifted off Γ, lacks the crystal's symmetry. For 107 bulk crystals with that warning, the HSE06 gaps were within 0.1 eV of VASP's. Its effect on the slabs is untested.", "warnings": ["Nothing tests how far the two crystals would react in time, or whether this interface could be grown. Other faces, endings or oxygen contents can give very different values."], "caution": "Some of these results are doubtful; see the notes after them.", "substrate": {"formula": "RbAlF4", "space_group": "P4/mbm", "lattice_lengths_A": [5.074, 5.074, 6.233], "face": "(001)", "cells_in_the_ending": 1, "outer_planes_before_relaxing": "Rb, F₂ at 1.4 Å (the cut goes through a plane of Rb₂, and leaves it partly filled, with Rb)", "on_the_relaxed_bare_face": "each element's outermost atom lies at a depth of 0.0 Å for Rb, 0.8 Å for F and 2.6 Å for Al", "hse06_gap_eV": 9.66, "r2scan_rvv10_gap_without_spin_orbit_coupling_eV": 8.23, "spin_orbit_coupling_included": true, "bare_ionisation_energy_eV": 7.39, "bare_electron_affinity_eV": -2.27}, "film": {"formula": "Cs2HgO2", "space_group": "I4/mmm", "lattice_lengths_A": [4.358, 4.358, 14.579], "face": "(001)", "cells_in_the_ending": 1, "outer_planes_before_relaxing": "Cs, O at 0.4 Å, Hg at 2.4 Å", "on_the_relaxed_bare_face": "each element's outermost atom lies at a depth of 0.0 Å for Cs, 0.4 Å for O and 2.3 Å for Hg", "note": "The lattice lengths are the unstrained crystal's, and the bare levels the strained film's.", "hse06_gap_eV": 3.41, "r2scan_rvv10_gap_without_spin_orbit_coupling_eV": 2.44, "spin_orbit_coupling_included": true, "bare_ionisation_energy_eV": 3.79, "bare_electron_affinity_eV": 0.38}, "fit": "5 cells of Cs₂HgO₂(001) on 4 of RbAlF₄(001), with [120] along [100], in 103.0 Å² and 219 atoms; the film is strained by +4.2% and +4.2% in the plane and −2.4% along its normal", "values": {"valence_offset_eV": 4.66, "conduction_offset_eV": -1.59, "work_of_separation_J_per_m2": 0.37, "shortest_distance_across_A": 2.56, "interface_dipole_eV": 1.06, "alignment": "straddling (type I), with the lower conduction edge in Cs₂HgO₂ and the higher valence edge in Cs₂HgO₂"}, "standard_errors": {}, "definitions": {"valence_offset_eV": "The film's valence edge less the substrate's.", "conduction_offset_eV": "The film's conduction edge less the substrate's.", "work_of_separation_J_per_m2": "The energy to part the interface into two relaxed slabs, with the film still strained.", "shortest_distance_across_A": "The shortest distance between an atom of the substrate and one of the film.", "interface_dipole_eV": "How far joining raises the film's levels against the substrate's, from where a common vacuum level puts them."}, "search": ["the learned potential PET-MAD, with D3's dispersion, relaxed 32 placings, and has a work of separation of 0.35 J/m² for this one", "RbAlF₄ ends, before relaxing and in one cell of its face, in Rb, F₂ at 1.4 Å (the cut goes through a plane of Rb₂, and leaves it partly filled, with Rb)", "Cs₂HgO₂ ends, before relaxing and in one cell of its face, in Cs, O at 0.4 Å, Hg at 2.4 Å"], "other_endings": [], "bonding": "shortest distance across 2.56 Å (O–Rb, the film's atom first); contacts within 1.17 times their covalent radii and 0.7 Å of both atoms' shortest: O–Rb 4.9 per nm² at 2.56–2.85 Å, Cs–F 14.6 per nm² at 3.07–3.48 Å, Cs–Rb 1.9 per nm² at 3.26–3.53 Å", "structure": {"cell_A": [[10.149, 0.0, 0.0], [0.0, 10.149, 0.0], [0.0, 0.0, 51.84]], "symbols": "Rb F F Al Al F F F F F F Rb Rb F F Al Al F F F F F F Rb Rb F F Al Al F F F F F F Rb Rb F F Al Al F F F F F F Rb Rb F F Al Al F F F F F F Rb Rb F F Al Al F F F F F F Rb Rb F F Al Al F F F F F F Rb Rb F F Al Al F F F F F F Rb Rb F F Al Al F F F F F F Rb Rb F F Al Al F F F F F F Rb Rb F F Al Al F F F F F F Rb Rb F F Al Al F F F F F F Rb Cs O Hg O Cs Cs O Hg O Cs Cs O Hg O Cs Cs O Hg O Cs Cs O Hg O Cs Cs O Hg O Cs Cs O Hg O Cs Cs O Hg O Cs Cs O Hg O Cs Cs O Hg O Cs Cs O Hg O Cs Cs O Hg O Cs Cs O Hg O Cs Cs O Hg O Cs Cs O Hg O Cs", "substrate_atoms": 144, "positions_from_the_learned_potential_A": [[10.14, 2.53, 6.61], [10.14, 10.14, 7.41], [2.53, 2.54, 7.41], [10.14, 10.15, 9.18], [2.53, 2.54, 9.18], [4.05, 1.52, 9.17], [1.01, 3.55, 9.18], [3.56, 4.04, 9.19], [1.5, 1.03, 9.18], [10.15, 0.0, 10.94], [2.53, 2.53, 10.94], [0.0, 2.54, 12.33], [2.54, 0.0, 12.33], [0.0, 0.0, 13.68], [2.54, 2.54, 13.68], [0.0, 0.0, 15.44], [2.54, 2.54, 15.44], [4.05, 1.52, 15.44], [1.02, 3.56, 15.44], [3.56, 4.05, 15.44], [1.52, 1.02, 15.44], [0.0, 0.0, 17.2], [2.54, 2.54, 17.2], [0.0, 2.54, 18.56], [2.54, 0.0, 18.56], [0.04, 10.08, 19.96], [2.57, 2.51, 19.96], [10.13, 10.15, 21.72], [2.53, 2.56, 21.72], [4.03, 1.49, 21.81], [1.02, 3.56, 21.66], [3.55, 4.06, 21.71], [1.51, 1.03, 21.72], [10.07, 0.08, 23.49], [2.49, 2.59, 23.49], [2.54, 10.1, 24.06], [10.14, 7.61, 6.61], [10.14, 5.07, 7.41], [2.53, 7.61, 7.41], [10.14, 5.07, 9.18], [2.53, 7.61, 9.18], [4.05, 6.59, 9.17], [1.01, 8.63, 9.18], [3.56, 9.12, 9.19], [1.5, 6.1, 9.18], [10.15, 5.08, 10.94], [2.53, 7.61, 10.94], [0.0, 7.61, 12.33], [2.54, 5.07, 12.33], [0.0, 5.07, 13.68], [2.54, 7.61, 13.68], [0.0, 5.07, 15.44], [2.54, 7.61, 15.44], [4.05, 6.59, 15.44], [1.02, 8.63, 15.44], [3.56, 9.13, 15.44], [1.52, 6.1, 15.44], [0.0, 5.07, 17.2], [2.54, 7.61, 17.2], [0.0, 7.61, 18.56], [2.54, 5.07, 18.56], [10.1, 5.12, 19.97], [2.46, 7.65, 19.94], [0.02, 5.08, 21.72], [2.55, 7.58, 21.7], [4.06, 6.58, 21.57], [1.04, 8.65, 21.84], [3.56, 9.12, 21.69], [1.52, 6.08, 21.69], [0.08, 5.05, 23.5], [2.64, 7.52, 23.46], [2.53, 5.11, 24.78], [5.07, 2.53, 6.61], [5.06, 10.14, 7.41], [7.61, 2.54, 7.41], [5.07, 10.15, 9.18], [7.61, 2.54, 9.18], [9.13, 1.52, 9.17], [6.08, 3.55, 9.18], [8.64, 4.04, 9.19], [6.57, 1.03, 9.18], [5.07, 0.0, 10.94], [7.6, 2.53, 10.94], [5.07, 2.54, 12.33], [7.61, 0.0, 12.33], [5.07, 0.0, 13.68], [7.61, 2.54, 13.68], [5.07, 0.0, 15.44], [7.61, 2.54, 15.44], [9.13, 1.52, 15.44], [6.1, 3.56, 15.44], [8.63, 4.05, 15.44], [6.59, 1.02, 15.44], [5.07, 0.0, 17.2], [7.61, 2.54, 17.2], [5.07, 2.54, 18.56], [7.61, 0.0, 18.56], [5.05, 0.06, 19.94], [7.55, 2.6, 19.97], [5.1, 10.14, 21.7], [7.62, 2.52, 21.72], [9.13, 1.52, 21.6], [6.12, 3.57, 21.87], [8.65, 4.04, 21.75], [6.6, 1.02, 21.71], [5.14, 10.08, 23.46], [7.7, 2.44, 23.5], [7.59, 10.13, 24.77], [5.07, 7.61, 6.61], [5.06, 5.07, 7.41], [7.61, 7.61, 7.41], [5.07, 5.07, 9.18], [7.61, 7.61, 9.18], [9.13, 6.59, 9.17], [6.08, 8.63, 9.18], [8.64, 9.12, 9.19], [6.57, 6.1, 9.18], [5.07, 5.08, 10.94], [7.6, 7.61, 10.94], [5.07, 7.61, 12.33], [7.61, 5.07, 12.33], [5.07, 5.07, 13.68], [7.61, 7.61, 13.68], [5.07, 5.07, 15.44], [7.61, 7.61, 15.44], [9.13, 6.59, 15.44], [6.1, 8.63, 15.44], [8.63, 9.13, 15.44], [6.59, 6.1, 15.44], [5.07, 5.07, 17.2], [7.61, 7.61, 17.2], [5.07, 7.61, 18.56], [7.61, 5.07, 18.56], [5.14, 4.98, 19.96], [7.67, 7.57, 19.96], [5.06, 5.07, 21.71], [7.6, 7.62, 21.71], [9.11, 6.58, 21.84], [6.09, 8.63, 21.6], [8.62, 9.13, 21.72], [6.58, 6.09, 21.72], [4.97, 5.16, 23.49], [7.52, 7.69, 23.49], [7.6, 5.07, 24.16], [0.47, 4.16, 45.23], [9.6, 1.12, 44.81], [1.48, 7.21, 42.84], [1.48, 7.21, 40.88], [0.47, 4.16, 40.55], [1.48, 7.21, 38.05], [0.46, 4.16, 37.72], [0.46, 4.16, 35.74], [0.47, 4.16, 33.76], [9.6, 1.12, 33.43], [0.47, 4.16, 30.93], [9.49, 1.1, 30.57], [1.88, 7.04, 28.67], [2.36, 7.19, 26.76], [10.15, 2.67, 25.43], [2.49, 0.11, 45.23], [1.48, 7.21, 44.81], [3.51, 3.15, 42.84], [3.51, 3.15, 40.88], [2.5, 0.1, 40.55], [3.51, 3.15, 38.05], [2.49, 0.1, 37.72], [2.49, 0.1, 35.74], [2.49, 0.1, 33.76], [1.48, 7.21, 33.43], [2.5, 0.1, 30.93], [1.48, 7.12, 30.59], [3.13, 3.22, 28.64], [2.67, 3.0, 26.73], [2.48, 0.04, 27.34], [6.55, 2.14, 45.23], [5.54, 9.24, 44.81], [7.57, 5.18, 42.84], [7.57, 5.18, 40.88], [6.56, 2.13, 40.55], [7.57, 5.18, 38.05], [6.55, 2.13, 37.72], [6.55, 2.13, 35.74], [6.55, 2.13, 33.76], [5.54, 9.24, 33.43], [6.56, 2.13, 30.93], [5.62, 9.26, 30.58], [7.53, 5.27, 28.62], [7.5, 5.39, 26.67], [5.2, 2.58, 25.42], [8.58, 8.22, 45.23], [7.57, 5.18, 44.81], [9.6, 1.12, 42.84], [9.6, 1.12, 40.88], [8.59, 8.22, 40.55], [9.6, 1.12, 38.05], [8.58, 8.22, 37.72], [8.58, 8.22, 35.74], [8.58, 8.22, 33.76], [7.57, 5.18, 33.43], [8.59, 8.22, 30.93], [7.56, 5.17, 30.59], [9.46, 0.69, 28.65], [9.65, 0.15, 26.77], [9.88, 7.54, 25.6], [4.52, 6.19, 45.23], [3.51, 3.15, 44.81], [5.54, 9.24, 42.84], [5.54, 9.24, 40.88], [4.53, 6.19, 40.55], [5.54, 9.24, 38.05], [4.52, 6.19, 37.72], [4.52, 6.19, 35.74], [4.52, 6.19, 33.76], [3.51, 3.15, 33.43], [4.53, 6.19, 30.93], [3.48, 3.24, 30.57], [5.65, 9.64, 28.65], [5.46, 10.1, 26.74], [5.15, 7.41, 25.63]], "relaxed_positions_A": [[10.14, 2.53, 6.61], [10.14, 10.14, 7.41], [2.53, 2.54, 7.41], [10.14, 10.15, 9.18], [2.53, 2.54, 9.18], [4.05, 1.52, 9.17], [1.01, 3.55, 9.18], [3.56, 4.04, 9.19], [1.5, 1.03, 9.18], [10.15, 0.0, 10.94], [2.53, 2.53, 10.94], [0.0, 2.54, 12.33], [2.54, 0.0, 12.33], [0.0, 0.0, 13.68], [2.54, 2.54, 13.68], [0.0, 0.0, 15.44], [2.54, 2.54, 15.44], [4.05, 1.52, 15.44], [1.02, 3.56, 15.44], [3.56, 4.05, 15.44], [1.52, 1.02, 15.44], [0.0, 0.0, 17.2], [2.54, 2.54, 17.2], [0.0, 2.54, 18.56], [2.54, 0.0, 18.56], [0.05, 10.09, 19.93], [2.56, 2.51, 19.94], [10.13, 10.15, 21.69], [2.53, 2.55, 21.7], [4.03, 1.49, 21.76], [1.02, 3.56, 21.64], [3.56, 4.05, 21.67], [1.51, 1.03, 21.7], [10.07, 0.07, 23.45], [2.51, 2.58, 23.47], [2.53, 10.06, 24.04], [10.14, 7.61, 6.61], [10.14, 5.07, 7.41], [2.53, 7.61, 7.41], [10.14, 5.07, 9.18], [2.53, 7.61, 9.18], [4.05, 6.59, 9.17], [1.01, 8.63, 9.18], [3.56, 9.12, 9.19], [1.5, 6.1, 9.18], [10.15, 5.08, 10.94], [2.53, 7.61, 10.94], [0.0, 7.61, 12.33], [2.54, 5.07, 12.33], [0.0, 5.07, 13.68], [2.54, 7.61, 13.68], [0.0, 5.07, 15.44], [2.54, 7.61, 15.44], [4.05, 6.59, 15.44], [1.02, 8.63, 15.44], [3.56, 9.13, 15.44], [1.52, 6.1, 15.44], [0.0, 5.07, 17.2], [2.54, 7.61, 17.2], [0.0, 7.61, 18.56], [2.54, 5.07, 18.56], [10.1, 5.1, 19.95], [2.47, 7.65, 19.91], [0.01, 5.08, 21.71], [2.55, 7.58, 21.67], [4.06, 6.58, 21.52], [1.05, 8.65, 21.8], [3.57, 9.12, 21.66], [1.52, 6.09, 21.65], [0.08, 5.06, 23.48], [2.65, 7.51, 23.42], [2.51, 5.14, 24.8], [5.07, 2.53, 6.61], [5.06, 10.14, 7.41], [7.61, 2.54, 7.41], [5.07, 10.15, 9.18], [7.61, 2.54, 9.18], [9.13, 1.52, 9.17], [6.08, 3.55, 9.18], [8.64, 4.04, 9.19], [6.57, 1.03, 9.18], [5.07, 0.0, 10.94], [7.6, 2.53, 10.94], [5.07, 2.54, 12.33], [7.61, 0.0, 12.33], [5.07, 0.0, 13.68], [7.61, 2.54, 13.68], [5.07, 0.0, 15.44], [7.61, 2.54, 15.44], [9.13, 1.52, 15.44], [6.1, 3.56, 15.44], [8.63, 4.05, 15.44], [6.59, 1.02, 15.44], [5.07, 0.0, 17.2], [7.61, 2.54, 17.2], [5.07, 2.54, 18.56], [7.61, 0.0, 18.56], [5.05, 0.05, 19.92], [7.55, 2.61, 19.95], [5.1, 10.14, 21.68], [7.62, 2.52, 21.71], [9.13, 1.51, 21.57], [6.12, 3.57, 21.85], [8.65, 4.04, 21.74], [6.6, 1.02, 21.67], [5.13, 10.09, 23.44], [7.69, 2.43, 23.48], [7.58, 10.13, 24.79], [5.07, 7.61, 6.61], [5.06, 5.07, 7.41], [7.61, 7.61, 7.41], [5.07, 5.07, 9.18], [7.61, 7.61, 9.18], [9.13, 6.59, 9.17], [6.08, 8.63, 9.18], [8.64, 9.12, 9.19], [6.57, 6.1, 9.18], [5.07, 5.08, 10.94], [7.6, 7.61, 10.94], [5.07, 7.61, 12.33], [7.61, 5.07, 12.33], [5.07, 5.07, 13.68], [7.61, 7.61, 13.68], [5.07, 5.07, 15.44], [7.61, 7.61, 15.44], [9.13, 6.59, 15.44], [6.1, 8.63, 15.44], [8.63, 9.13, 15.44], [6.59, 6.1, 15.44], [5.07, 5.07, 17.2], [7.61, 7.61, 17.2], [5.07, 7.61, 18.56], [7.61, 5.07, 18.56], [5.15, 4.98, 19.94], [7.66, 7.56, 19.94], [5.06, 5.07, 21.7], [7.6, 7.62, 21.7], [9.1, 6.57, 21.79], [6.1, 8.63, 21.58], [8.63, 9.13, 21.67], [6.58, 6.1, 21.71], [4.96, 5.15, 23.46], [7.54, 7.69, 23.46], [7.59, 5.06, 24.17], [0.47, 4.17, 45.19], [9.6, 1.13, 44.77], [1.48, 7.22, 42.8], [1.48, 7.21, 40.84], [0.47, 4.17, 40.51], [1.48, 7.22, 38.01], [0.46, 4.17, 37.68], [0.47, 4.17, 35.7], [0.47, 4.17, 33.72], [9.6, 1.13, 33.39], [0.47, 4.17, 30.89], [9.52, 1.13, 30.54], [1.88, 7.06, 28.63], [2.36, 7.2, 26.73], [10.18, 2.64, 25.38], [2.5, 0.11, 45.19], [1.48, 7.22, 44.77], [3.51, 3.16, 42.8], [3.51, 3.15, 40.84], [2.5, 0.11, 40.51], [3.51, 3.16, 38.01], [2.49, 0.11, 37.68], [2.5, 0.11, 35.7], [2.5, 0.11, 33.72], [1.48, 7.22, 33.39], [2.5, 0.11, 30.89], [1.48, 7.13, 30.55], [3.13, 3.22, 28.6], [2.66, 3.01, 26.69], [2.49, 0.04, 27.3], [6.56, 2.14, 45.19], [5.54, 9.25, 44.77], [7.57, 5.19, 42.8], [7.57, 5.18, 40.84], [6.56, 2.14, 40.51], [7.57, 5.19, 38.01], [6.55, 2.14, 37.68], [6.55, 2.14, 35.7], [6.56, 2.14, 33.72], [5.54, 9.25, 33.39], [6.56, 2.14, 30.89], [5.63, 9.24, 30.53], [7.56, 5.37, 28.61], [7.56, 5.62, 26.66], [5.13, 2.53, 25.33], [8.59, 8.23, 45.19], [7.57, 5.19, 44.77], [9.6, 1.13, 42.8], [9.6, 1.12, 40.84], [8.59, 8.23, 40.51], [9.6, 1.13, 38.01], [8.58, 8.23, 37.68], [8.58, 8.23, 35.7], [8.59, 8.23, 33.72], [7.57, 5.19, 33.39], [8.59, 8.23, 30.89], [7.56, 5.16, 30.56], [9.49, 0.7, 28.62], [9.65, 0.16, 26.73], [9.83, 7.54, 25.63], [4.53, 6.2, 45.19], [3.51, 3.16, 44.77], [5.54, 9.25, 42.8], [5.54, 9.24, 40.84], [4.53, 6.2, 40.51], [5.54, 9.25, 38.01], [4.52, 6.2, 37.68], [4.53, 6.2, 35.7], [4.53, 6.2, 33.72], [3.51, 3.16, 33.39], [4.53, 6.2, 30.89], [3.51, 3.23, 30.53], [5.65, 9.64, 28.61], [5.46, 10.11, 26.7], [5.16, 7.4, 25.63]], "largest_force_eV_per_A": 0.059}, "notes_on_the_results": {"warnings": ["RbAlF₄'s bare levels, and so the dipole, are those of its partly filled plane, and may be far from a real surface's. So may the line-up, where the crystals hardly bond.", "The joined cell has rearranged, moving an atom of Cs in Cs₂HgO₂ by 1.8 Å, and another search could end elsewhere."]}, "run_times": ["structure search with the learned potential PET-MAD and D3 (219 atoms): 804 s on 16 vCPUs (AMD EPYC).", "r²SCAN+rVV10 potentials and edges of a bulk crystal in our DFT code, 2 runs (5 to 12 atoms): 7 s each on 16 vCPUs (AMD EPYC).", "HSE06 band edges of a bulk crystal in our DFT code, 2 runs (5 to 12 atoms): 9 to 11 s each on 16 vCPUs (AMD EPYC).", "r²SCAN+rVV10 relaxation of a slab in our DFT code, 3 runs (75 to 219 atoms): 72 to 651 s each on 16 vCPUs (AMD EPYC, Intel Xeon).", "r²SCAN+rVV10 single point of a slab in our DFT code, 3 runs (75 to 219 atoms): 29 to 199 s each on 16 vCPUs (AMD EPYC, Intel Xeon)."]}